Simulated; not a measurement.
{"series": "Adsorption of ethyl compounds, EtX, on amorphous SiO₂ with 4.1 Si–CH₃ per nm², beyond DFT", "what_changes": "the head group X", "about": "These values are gathered from the members' own records, and the series may have further members that aren't given here. A pair of members is compared in the methods that have both. The methods disagree on it if two put it in opposite orders, each by more than any stated margin, and it's otherwise too close to tell if one is within that margin. Signs are counted likewise. A percentage is null where the mean size is within the margin. Agreement between methods doesn't show that they're right.", "quantities": [{"quantity": "adsorption energy, in eV", "methods_and_checks": ["Plane-wave PAW DFT, with one adsorbate in a periodic slab's cell. A learned potential proposed the poses, r²SCAN+rVV10 relaxed the best, and the other functionals took its lowest structure, which they relaxed again on metals and left as it was elsewhere, so another form may be lower in them. Each value is for the lowest structure found in which the adsorbate stays whole, counted from the clean slab and the free adsorbate, and is negative for binding. A member that reacted in every start, or in effect in its lowest structure, is missing. Reactions weren't searched for and no barrier was calculated, so a member with no remark on a lower product may be only metastable too. Members can also differ in their cell, as each one's coverage shows, and unlike surfaces in their slab's thickness and in how fully they're ended. The methods beyond DFT are single points on r²SCAN+rVV10's structures. The RPA takes the whole slab and PBEsol's orbitals, and rSE adds renormalised single excitations. A CCSD(T)-corrected value is RPA+rSE's on the slab, or failing that r²SCAN+rVV10's, plus CCSD(T)'s difference from it on a capped cluster."], "members": [{"member": "EtOH", "note": "0.7 per nm²; no bond to the surface, reaching below the outermost atoms; in r²SCAN+rVV10 its class is unchecked against measurements; in CCSD(T) its class is unchecked against measurements", "CCSD(T)-corrected": -0.44, "RPA+rSE": -0.47, "RPA": -0.34, "r²SCAN+rVV10": -0.5, "rev-vdW-DF2": -0.46, "RPBE-D3": -0.47, "HSE06-D3": -0.53, "ωB97M-V": -0.54}, {"member": "EtSH", "note": "0.7 per nm²; no bond to the surface, reaching below the outermost atoms; in r²SCAN+rVV10 its class is unchecked against measurements; in CCSD(T) its class is unchecked against measurements", "CCSD(T)-corrected": -0.48, "RPA+rSE": -0.49, "RPA": -0.39, "r²SCAN+rVV10": -0.51, "rev-vdW-DF2": -0.51, "RPBE-D3": -0.55, "HSE06-D3": -0.63, "ωB97M-V": -0.57}], "agreement": {"margin": 0.05, "all methods": {"on_each_member's_sign": {"agree": 2, "disagree": 0}, "on_each_pair's_order": {"agree": 0, "disagree": 0, "too_close_to_tell": 1}}, "RPA+rSE against CCSD(T)-corrected": {"on_each_member's_sign": {"agree": 2, "disagree": 0}, "on_each_pair's_order": {"agree": 0, "disagree": 0, "too_close_to_tell": 1}, "mean_difference": -0.02, "mean_absolute_difference_as_percent_of_the_mean_size": 4.3, "mean_absolute_difference_in_changes_between_members_as_percent_of_their_mean_size": null}, "RPA against CCSD(T)-corrected": {"on_each_member's_sign": {"agree": 2, "disagree": 0}, "on_each_pair's_order": {"agree": 0, "disagree": 0, "too_close_to_tell": 1}, "mean_difference": 0.095, "mean_absolute_difference_as_percent_of_the_mean_size": 20.7, "mean_absolute_difference_in_changes_between_members_as_percent_of_their_mean_size": null}, "r²SCAN+rVV10 against CCSD(T)-corrected": {"on_each_member's_sign": {"agree": 2, "disagree": 0}, "on_each_pair's_order": {"agree": 0, "disagree": 0, "too_close_to_tell": 1}, "mean_difference": -0.045, "mean_absolute_difference_as_percent_of_the_mean_size": 9.8, "mean_absolute_difference_in_changes_between_members_as_percent_of_their_mean_size": null}, "rev-vdW-DF2 against CCSD(T)-corrected": {"on_each_member's_sign": {"agree": 2, "disagree": 0}, "on_each_pair's_order": {"agree": 0, "disagree": 0, "too_close_to_tell": 1}, "mean_difference": -0.025, "mean_absolute_difference_as_percent_of_the_mean_size": 5.4, "mean_absolute_difference_in_changes_between_members_as_percent_of_their_mean_size": null}, "RPBE-D3 against CCSD(T)-corrected": {"on_each_member's_sign": {"agree": 2, "disagree": 0}, "on_each_pair's_order": {"agree": 0, "disagree": 0, "too_close_to_tell": 1}, "mean_difference": -0.05, "mean_absolute_difference_as_percent_of_the_mean_size": 10.9, "mean_absolute_difference_in_changes_between_members_as_percent_of_their_mean_size": null}, "HSE06-D3 against CCSD(T)-corrected": {"on_each_member's_sign": {"agree": 2, "disagree": 0}, "on_each_pair's_order": {"agree": 0, "disagree": 0, "too_close_to_tell": 1}, "mean_difference": -0.12, "mean_absolute_difference_as_percent_of_the_mean_size": 26.1, "mean_absolute_difference_in_changes_between_members_as_percent_of_their_mean_size": null}, "ωB97M-V against CCSD(T)-corrected": {"on_each_member's_sign": {"agree": 2, "disagree": 0}, "on_each_pair's_order": {"agree": 0, "disagree": 0, "too_close_to_tell": 1}, "mean_difference": -0.095, "mean_absolute_difference_as_percent_of_the_mean_size": 20.7, "mean_absolute_difference_in_changes_between_members_as_percent_of_their_mean_size": null}}}]}